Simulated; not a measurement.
{"formula": "Sn(AsO4)(OH)", "space_group": "P-1", "property": "effective masses", "method": {"name": "r²SCAN without spin–orbit coupling or phonons, as the bare bands' conductivity masses, averaged over each edge's carriers at 300 K", "program": "The DFT code and BoltzTraP2 26.3.1", "known_error": "In our tests against HSE06 with spin–orbit coupling, r²SCAN's mean masses were 8% off for the electrons of 12 semiconductors and 13% off for the holes of nine, which were mostly too light."}, "notes": ["A carrier's mass is the harmonic mean over directions.", "The distance to the next band is the least at one k-point, among the states within 0.1 eV of the edge.", "The remaining notes are on the crystal's structure and ground state.", "The gap in r²SCAN is typically 20 to 30% too narrow, by our tests."], "values": {"electron_mass_mₑ": 0.43, "electron_masses_by_direction_mₑ": {"at 20° from [111]": 0.41, "at 22° from [1−10]": 0.43, "at 5° from [11−1]": 0.45}, "electron_density_of_states_mass_mₑ": 0.42, "effective_density_of_conduction_states_at_300_K_per_cm3": 6.9e+18, "conduction_bottom_at": "Γ", "distance_to_the_next_conduction_band_eV": 2.49, "hole_mass_mₑ": 2.8, "hole_masses_by_direction_mₑ": {"at 25° from [111]": 1.9, "at 9° from [1−1−1]": 3.3, "at 10° from [1−11]": 4.2}, "hole_density_of_states_mass_mₑ": 2.7, "effective_density_of_valence_states_at_300_K_per_cm3": 1.1e+20, "valence_top_at": "Γ", "distance_to_the_next_valence_band_eV": 0.23}, "structure": {"cell": {"a": 5.47, "b": 5.487, "c": 7.609, "alpha": 105.29, "beta": 107.97, "gamma": 101.58}, "sites": [["Sn", "1a", 0, 0, 0], ["Sn", "1b", 0, 0, 0.5], ["H", "2i", 0.3116, 0.9364, 0.3057], ["As", "2i", 0.3199, 0.6748, 0.7623], ["O", "2i", 0.0899, 0.6761, 0.866], ["O", "2i", 0.1209, 0.9276, 0.2637], ["O", "2i", 0.2482, 0.3772, 0.5927], ["O", "2i", 0.3276, 0.9044, 0.6481], ["O", "2i", 0.3721, 0.2435, 0.0621]], "relaxed_in": "r²SCAN", "starting_structure": "a guess, made by putting other elements into another crystal's structure, and relaxing or resizing it with learned potentials"}, "ground_state": {"method": "r²SCAN", "program": "dft", "energy_above_hull_meV_per_atom": 0, "magnetic_order": "none"}, "run_times": {"this_property": ["r²SCAN single point with band energies, 5 runs (16 atoms, 60 k-points): from 7 s (bands at 252 k-points) to 17 s (bands at 141 k-points) on 16 vCPUs, summing to 55 s.", "BoltzTraP2, band interpolation and Boltzmann transport (16 atoms, 5 bands, 661 irreducible k-points): 9 s on 4 vCPUs (AMD EPYC).", "Together these used 15 vCPU-minutes."]}}